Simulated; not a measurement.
{"formula": "Na2SeS3", "space_group": "P2_1/c", "property": "Bader charges", "method": {"name": "r²SCAN, with Bader's analysis of the density", "program": "our DFT code", "known_error": "In our tests on over 100 crystals, our DFT code's and VASP's mean charges of an element differed by 0.01 e in the median, and by about 0.3 e at most, in perchlorates, where our DFT code's match a calculation with all the electrons."}, "notes": ["Sites are numbered by element in the order of the structure's list, and are given only where an element's atoms differ by 0.05 e or more.", "A Bader charge is not an oxidation state: in a salt it's usually smaller, and in an alloy it also counts how the atoms share the space.", "Our own script averages the atoms' charges, and gives any maximum of the density on a bond between two like atoms of a non-metal or metalloid to those atoms.", "The remaining notes are on the crystal's structure and ground state.", "The gap in r²SCAN is typically 20 to 30% too narrow, by our tests."], "values": {"mean_charges_e": {"Na": 0.86, "Se": 0.61, "S": -0.78}, "charges_of_unlike_sites_e": {"S1": -0.74, "S2": -0.8, "S3": -0.8}, "mean_basin_volumes_Å3": {"Na": 9.6, "Se": 21.6, "S": 34.6}}, "structure": {"cell": {"a": 5.736, "b": 11.911, "c": 8.496, "beta": 94.55}, "sites": [["Na", "4e", 0.2348, 0.2348, 0.1232], ["Na", "4e", 0.2566, 0.5833, 0.1369], ["Se", "4e", 0.1898, 0.5908, 0.7031], ["S", "4e", 0.1901, 0.0955, 0.8528], ["S", "4e", 0.2448, 0.0595, 0.3513], ["S", "4e", 0.2619, 0.7322, 0.8692]], "relaxed_in": "r²SCAN", "starting_structure": "a guess, made by putting other elements into another crystal's structure, and relaxing or resizing it with learned potentials"}, "ground_state": {"method": "r²SCAN", "program": "our DFT code", "energy_above_hull_meV_per_atom": 0, "magnetic_order": "none"}, "run_times": {"this_property": ["Our DFT code, r²SCAN single point with Bader charges (24 atoms, 84 k-points): 25 s on 16 vCPUs (Intel Xeon)."]}}